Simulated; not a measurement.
{"reaction": "Ru(Me-amd)2(CO) + SiH2Cl2 → RuH(Me-amd)2(SiHCl2)(CO)", "what": "Oxidative addition in the gas: the metal inserts into the Si–H bond of SiH2Cl2.", "abbreviations": {"Me-amd": "N,N'-dimethylacetamidinate, C4H9N2"}, "about": "One reaction of two uncharged molecules in the gas. The first is a precursor for atomic layer or chemical vapour deposition, a fragment of one or the product of its earlier exchanges, and the other a co-reactant, etchant, by-product or radical that it may meet. Such reactions run where doses overlap, and are only analogues of those on a surface. The reaction was listed by rule, so the same pair may react faster in another way, and its molecules may never have been made. Each is taken as a monomer, though some, such as BH3 and many of Al's, dimerise. Formulas show which atoms are joined, and no multiple bonds.", "method": {"program": "PySCF 2.15.1, in Gaussian basis sets with density fitting. Elements beyond Kr have scalar-relativistic core potentials, and lighter ones no relativity.", "search": "The learned potential OrbMol-v2 searched each molecule's shapes, conformers and spins. It sought the path from random guesses with the bonds half made, and by drawing the free molecules together, and followed each saddle down on both sides. Isomers of one complex are taken to interconvert freely.", "structures": "The lowest few forms of each molecule and the lowest path's saddles were relaxed in ωB97X-D3(BJ), in def2-TZVP with def2-SVP on C and H. So were that path's intermediates, and the reactants' complex and the deepest one where the potential binds them by over 34 kJ/mol, in one whole spin. That functional also gave the harmonic vibrations (by finite differences), the dipoles, the Mayer bond orders and the Hirshfeld charges, whose free atoms are spherical, spin-restricted Hartree–Fock ones.", "energies": "Single points on those structures in def2-TZVPD, with no counterpoise correction. ωB97M-V is the main method, and each molecule has the spin that is lowest in it. Open shells are unrestricted, and so is a singlet saddle, pair's complex or molecule with a partly filled d shell, where ωB97X-D3(BJ) finds that lower. Those states were tested for stability only in that functional, from which the others start. The d⁰ molecules of Cr, Ru and Os were tested too, unless a doubt says otherwise, but are taken as open shells only where all four functionals prefer that by 8 kJ/mol or more, since exact exchange favours it. Other singlet molecules are restricted and untested. r²SCAN has no exact exchange, and usually puts barriers too low. Spin–orbit coupling is left out, but for the levels of free O, OH and halogen atoms, which are from separate first-order PBE0 runs in our DFT code.", "thermal_terms": "Ideal gases at 1 bar, of rigid rotors with unscaled harmonic vibrations, each in one conformer. The entropy of modes under about 100 cm⁻¹ is damped by Grimme's formula. All the methods share these terms.", "rates": "Transition-state theory from the free reactants over each saddle, with Eckart's tunnelling. That is in series with their meeting, as hard spheres 5 Å across, and with the products' parting, by detailed balance with such a meeting (or for a single product, with its falling apart at kT/h). They're forward rates, in the limit of high pressure, with any complex in a steady state. An error of 10 kJ/mol changes one eightfold at 300 °C. The shared entropies' error can be tenfold too, and isn't in the spread."}, "known_errors": ["Against measurements on small molecules, ωB97M-V missed three of our five marks. Its reaction enthalpies are off by 7 kJ/mol on average (8%) in 27 cases with no transition metal, which passed, and by 20 (24%) in 14 with one, which missed. Its 16 rates of abstraction are off threefold on average, which passed. Its 12 other rates are off twentyfold, and their changes between like cases by 106%, which missed. The worst are its only two of transition metals: Ti(NMe2)4 with NH3 is ten million times too slow, for no known reason, and Fe(CO)4 with H2, which changes spin, 20,000 times too fast. Its 20 activation energies are off by 7 kJ/mol (42%), which missed. In that order CCSD(T), which lacks that Ti case, is off by 6%, 16%, elevenfold, eightfold and 21%. Four more cases have no calculated rate. Nearly all the rates are of silanes and germanes, and none is of Mo, W, Ru, Rh or Ir, nor of an exchange between centres, a silylation, an addition to an oxo or a transfer of O.", "In 47 random cases with a rate, most of them small, a separate search from other random starts gave one over ten times higher in 1 (2%), by 300,000 times, and over ten times lower in 2.", "DFT refines only the potential's lowest saddle for a stage, unless that fails. "], "molecules": {"Ru(Me-amd)2(CO)": {"spin": "singlet", "charges_e": ["Ru +0.47"], "dipole_D": 2.3, "symmetry_number": 2}, "SiH2Cl2": {"spin": "singlet", "reacting_bonds": ["Si–H 1.47 Å, order 0.94"], "charges_e": ["Si +0.35"], "dipole_D": 1.23, "symmetry_number": 2}, "RuH(Me-amd)2(SiHCl2)(CO)": {"spin": "singlet", "reacting_bonds": ["Ru–Si 2.35 Å, order 0.68", "Ru–H 1.61 Å, order 0.59"], "charges_e": ["Ru +0.37"], "dipole_D": 9.18, "symmetry_number": 1}}, "the_parted_bond_in_the_product": "Si–H 1.78 Å, order 0.39", "reaction_enthalpy_at_298_K_kJ_mol": {"ωB97M-V": -137.0, "PW6B95-D3(BJ)": -130.2, "PBE0-D3(BJ)": -139.3, "r²SCAN-D4": -137.1, "range": "9.1 kJ/mol, 7% of their mean size", "signs": "agree"}, "of_which_zero_point_kJ_mol": 12.2, "reaction_entropy_at_298_K_J_mol_K": -202.9, "ωB97M-V_reaction_free_energy_at_1_bar_kJ_mol": {"100 °C": -61.3, "200 °C": -41.2, "300 °C": -21.4, "400 °C": -1.8}, "paths": [{"whole_spin": "singlet", "tries": 100, "path": "The lowest found. A lower one may exist.", "stages": [{"no_barrier": "On the potential the free reactants can fall together into the product with no barrier. ωB97X-D3(BJ) single points at 25 places on that approach, from +28 to -145 kJ/mol over those molecules in their lowest spins, show none over 4 kJ/mol, though one between two of them wouldn't show, and that functional and basis tend to bind more than ωB97M-V does."}], "lowest_complexes_found": [{"what": "the reactants' complex", "enthalpy_over_the_free_reactants_at_298_K_kJ_mol": {"ωB97M-V": -89.1, "PW6B95-D3(BJ)": -81.9, "PBE0-D3(BJ)": -81.0, "r²SCAN-D4": -73.9, "range": "15.2 kJ/mol, 19% of their mean size", "signs": "agree"}, "entropy_at_298_K_J_mol_K": -210.4, "parting": ["Si–H 1.47 Å, order 0.94"], "forming": ["Ru–Si 3.21 Å, order 0.04", "Ru–H 3.45 Å, order 0.00"], "other_bonds_between_the_two": ["Ru–Cl 2.50 Å, order 0.39", "N–Si 2.01 Å, order 0.55"], "charge_on_the_first_reactants_atoms_e": 0.21}]}], "rates": {"no_saddle": "The methods enter only by the reaction's free energy, so their agreement says nothing of the rate's error.", "°C": [100, 200, 300, 400], "log10_rate_constant_cm3_per_molecule_and_s": {"hard spheres": [-9.6, -9.5, -9.5, -9.5]}, "ωB97M-V_log10_chance_per_collision": [0.0, 0.0, 0.0, 0.0], "ωB97M-V_limited_at_300_°C_by": "the reactants' meeting, so this is only a ceiling, and the need to line up can make the real rate far lower"}, "doubts": ["A single product has to lose its energy in collisions, so at a reactor's low pressure the rate can be far lower, or the product may fall apart in another way."], "notes_on_the_results": {"doubts": ["In the product the parted bond is only 0.31 Å longer than it was, so some of it remains, as a bridge or as in a σ complex."]}, "run_times": ["search over shapes, conformers and spins, with the learned potential OrbMol-v2, 2 runs (33 to 38 atoms): 218 to 243 s each on 16 vCPUs (AMD EPYC, Intel Xeon).", "ωB97X-D3(BJ) relaxations and vibrations, and single points in four functionals, in PySCF (33 atoms): 13,255 s on 16 vCPUs (AMD EPYC).", "search over shapes, conformers and spins, with the learned potential OrbMol-v2 (5 atoms): 13 s on 4 vCPUs (Intel Xeon).", "ωB97X-D3(BJ) relaxations and vibrations, and single points in four functionals, in PySCF (5 atoms): 66 s on 4 vCPUs (AMD EPYC).", "ωB97X-D3(BJ) relaxations and vibrations, and single points in four functionals, in PySCF (38 atoms): 13,747 s on 32 vCPUs (Intel Xeon).", "search for a reaction's path, with the learned potential OrbMol-v2 (38 atoms): 1,956 s on 16 vCPUs (AMD EPYC).", "ωB97X-D3(BJ) single points along a path, in PySCF (38 atoms): 5,261 s on 32 vCPUs (AMD EPYC).", "ωB97X-D3(BJ) relaxation of a complex, its vibrations, and single points in four functionals, in PySCF (38 atoms): 10,861 s on 32 vCPUs (AMD EPYC)."]}